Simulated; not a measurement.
{"formula": "SrReO2N", "space_group": "Pmma", "property": "Bader charges", "method": {"name": "r²SCAN, with Bader's analysis of the density", "program": "our DFT code", "known_error": "In our tests on over 100 crystals, our DFT code's and VASP's mean charges of an element differed by 0.01 e in the median, and by about 0.3 e at most, in perchlorates, where our DFT code's match a calculation with all the electrons."}, "notes": ["Sites are numbered by element in the order of the structure's list, and are given only where an element's atoms differ by 0.05 e or more.", "A Bader charge is not an oxidation state: in a salt it's usually smaller, and in an alloy it also counts how the atoms share the space.", "Our own script averages the atoms' charges, and gives any maximum of the density on a bond between two like atoms of a non-metal or metalloid to those atoms.", "Electrons between the atoms, as in an electride, count as an atom's unless the density has a maximum there.", "The values leave out spin–orbit coupling."], "values": {"mean_charges_e": {"Sr": 1.62, "Re": 2.28, "O": -1.3, "N": -1.31}, "charges_of_unlike_sites_e": {"O1": -1.33, "O2": -1.26}, "mean_basin_volumes_Å3": {"Sr": 15.5, "Re": 10.5, "O": 11.7, "N": 12.2}}, "structure": {"cell": {"a": 5.557, "b": 3.959, "c": 5.595}, "sites": [["Sr", "2e", 0.25, 0, 0.2206], ["Re", "2f", 0.25, 0.5, 0.7193], ["O", "2b", 0, 0.5, 0], ["O", "2e", 0.25, 0, 0.7595], ["N", "2d", 0, 0.5, 0.5]], "relaxed_in": "r²SCAN", "starting_structure": "a guess, made by putting other elements into another crystal's structure, and relaxing or resizing it with learned potentials"}, "ground_state": {"method": "r²SCAN", "program": "our DFT code", "energy_above_hull_meV_per_atom": 0, "magnetic_order": "none"}, "run_times": {"this_property": ["Our DFT code, r²SCAN single point with Bader charges (10 atoms, 700 k-points): 24 s on 4 vCPUs (AMD EPYC)."]}}